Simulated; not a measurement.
{"formula": "Bi9Sb", "space_group": "Cm", "property": "plasma frequency and Fermi velocity", "method": {"name": "r²SCAN+rVV10", "program": "The DFT code and BoltzTraP2 26.3.1", "known_error": "In our tests on 28 metals, its plasma frequencies missed the measured ones by 13% in the median and were mostly too high, most of all in the magnets Fe and FeSn, at 1.7 and 2.6 times the measured."}, "notes": ["The sums over the Fermi surface are at 300 K, without spin–orbit coupling. The plasma frequency is Drude's, unscreened. All electrons are taken to have one mean free path λ, which isn't calculated. Correlations that make electrons heavier are left out."], "caution": "Some of these results are doubtful; see the notes after them.", "structure": {"cell": {"a": 24.269, "b": 4.497, "c": 6.558, "beta": 101.04}, "sites": [["Bi", "2a", 0, 0, 0], ["Bi", "2a", 0.011, 0, 0.5417], ["Bi", "2a", 0.1941, 0, 0.1979], ["Bi", "2a", 0.2108, 0, 0.7448], ["Bi", "2a", 0.397, 0, 0.3974], ["Bi", "2a", 0.4125, 0, 0.9434], ["Bi", "2a", 0.5982, 0, 0.5932], ["Bi", "2a", 0.7981, 0, 0.8022], ["Bi", "2a", 0.8099, 0, 0.3443], ["Sb", "2a", 0.6106, 0, 0.148]], "relaxed_in": "r²SCAN+rVV10", "starting_structure": "a guess, made by putting other elements into another crystal's structure, and relaxing or resizing it with learned potentials"}, "values": {"plasma_frequency_eV": 1.81, "rms_fermi_velocity_1e5_m_per_s": 7.56, "resistivity_times_mean_free_path_1e-16_ohm_m2": 119, "lowest_plasma_frequency_eV": 1.74, "highest_plasma_frequency_eV": 1.87, "resistivity_times_mean_free_path_along_best_axis_1e-16_ohm_m2": 113, "resistivity_times_mean_free_path_along_worst_axis_1e-16_ohm_m2": 123}, "ground_state": {"method": "r²SCAN+rVV10", "program": "dft", "energy_above_hull_meV_per_atom": 4, "magnetic_order": "none"}, "notes_on_the_results": {"notes": ["The plasma frequency is 1.87 eV at 14° from c, 1.81 along b and 1.74 at 14° from the normal to the bc plane, with a root mean square of 1.81. On their own k-mesh, these sums have 0.077 states per eV and atom at the Fermi level.", "The resistivity times λ is 113 × 10⁻¹⁶ Ω m² normal to the ab plane, 122 along b and 123 along a, with a harmonic mean of 119.", "These figures aren't quite converged: between the two densest k-meshes that were used, the lowest, the middle and the highest plasma frequency differ by 0.03, 0.11 and 0.10 eV, and their root mean square by 4%.", "A check of the slopes at some points suggests that the interpolation makes the plasma frequency about 5% too low.", "The remaining notes are on the crystal's structure and ground state.", "Spin–orbit coupling takes the ground state's density of states at the Fermi level from 0.06 to 0.03 per eV per atom."]}, "run_times": {"this_property": ["r²SCAN+rVV10 single point with band energies, 17 runs (10 atoms, 144 k-points): from 19 s (bands at 64 k-points) to 2.3 min (bands at 1,836 k-points) on 16 vCPUs (AMD EPYC), summing to 25 min.", "BoltzTraP2, band interpolation and Boltzmann transport, 4 runs (10 atoms): from 4 s (5 bands, 64 irreducible k-points) to 10 s (6 bands, 1,332 irreducible k-points) on 4 vCPUs (Intel Xeon), summing to 25 s.", "BoltzTraP2, band interpolation and Boltzmann transport, 2 runs (10 atoms, 6 bands): 41 s (3,852 irreducible k-points) and 6.0 min (11,012 irreducible k-points) on 32 vCPUs (AMD EPYC).", "Together these used 10 vCPU-hours."]}}